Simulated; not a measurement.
{"property": "the binding of an adsorbed atom to a step, and its effect on the step's energy", "crystal": "fcc Rh", "terrace": "(111)", "step": "the B step (close-packed, with a triangular microfacet)", "guest": "C", "series": ["Adsorbed atoms at the B step (close-packed, with a triangular microfacet) on Rh(111), by the guest", "C adsorbed at steps, by the surface and its step"], "method": "Plane-wave PAW DFT in VASP 6.6.1, in r²SCAN+rVV10, PBEsol and RPBE, with the datasets C and Rh (made for PBE), a cutoff of 400 eV and 0.3 eV of first-order Methfessel–Paxton smearing, from which the energies are extrapolated to none. In rVV10, b is 11.95. PBEsol relaxed the atoms, keeping their symmetry, until no force passed 0.018 eV/Å, with rough real-space projectors and 8 k-points in the whole zone. Each method's energy is a single point on that structure, stretched to the method's own bulk lattice, on 18 k-points in PBEsol and as dense a mesh in the others. The runs have no spin. There is no spin–orbit, zero-point or thermal term. No reconstruction was tried, though some real faces and edges have one. The slab is a (332) vicinal face of 81 atoms, about 5 layers thick with its lowest 39 atoms held, whose terraces are 12.3 Å wide. It has one guest in each 8.0 Å along the steps. All sites share that cell and k-mesh, and the single points have a dipole correction.", "definitions": "The guest was relaxed from 4 hollow, bridge and top sites in the terrace's middle, and from 7 at the step: the hollows beside its edge or its foot, which is the lower terrace's first bare row, and the edge's bridges and tops. Of those starts, 1 was stopped after at most 15 steps, while still moving and over 0.5 eV above the lowest at the same place. Starts that ended alike are listed once, and one that slid to a repeat of a terrace's site nearer to a step is left out, though it can lie lower. Up to three sites at each place, within 0.15 eV of its lowest, then had each method's single point. No vibrations were calculated, so some sites may be saddles. Sites under the surface, at kinks or in place of a host's atom weren't tried, and may lie lower. The binding is the lowest energy in the terrace's middle less the lowest at the step, so a positive one means that the guest gathers at steps. The ratio of occupancies is the Boltzmann factor of that alone, for dilute guests in equilibrium. The change in the step's energy is for moving one guest from the terraces to each 8.0 Å of step. Distances are PBEsol's, with the edge and the terrace's plane taken at the unrelaxed sites, and neighbours' coordinates are along the step, across it towards the lower terrace, and up from the terrace. A change in the work function is from the clean slab's, is converged only to about 0.04 eV, and is left out where a run's density hadn't settled enough for that.", "known_errors": "This method missed our check against 30 observations of whether a guest gathers at steps, which asked it to beat always guessing steps. The sign of r²SCAN+rVV10's binding was right in 27 of the 29 that it was run on, and PBEsol's and RPBE's in 28 of 30, exactly as many as by that guess. Every wrong sign was that of a binding within about 0.06 eV of zero, and r²SCAN+rVV10's for Fe in Pt compared unlike magnetic states. The test is weak: only two of the observed guests stay on terraces, several were seen as rows and not as single atoms, and it doesn't test the binding's size. Those counts are for our usual k-mesh. On a denser one, r²SCAN+rVV10's binding of S on Cu(100) goes from just under zero to 0.02 eV, which makes that sign wrong too. The cell's size is the largest numerical error that we found. In PBEsol tests of guests on Cu, Mo and Ru, terraces about 1.5 times as wide moved the binding by 0.01 to 0.12 eV, which is 5 to 40% of those over 0.1 eV. From five to seven layers, that of Cu in Mo ranged from 0.30 to 0.35 eV. From five to eight, that of In in Cu fell from 0.13 to 0.09 eV, though on a denser k-mesh only from 0.11 to 0.10. Denser meshes moved four guests' bindings by at most 0.02 eV (17%), but that of S on a thinner slab of Cu(100) from 0.03 to 0.06 eV. For 40 guests on Cu and Ag that we chose for their sensitivity to the mesh, one 1.4 times as dense each way as our usual one moved the bindings by a median of 0.03 eV and by at most 0.05 eV, and those over 0.1 eV by 4 to 30%. On Al, a mesh 1.7 times as dense each way as our usual one moved them by up to 0.05 eV, which took that of Ag from 0.25 to 0.20 eV (20%). Relaxing in each method moved those of In and O on Cu, which have no spin, by under 0.01 eV (5%). In r²SCAN+rVV10 it lowered that of Mo in Cu, whose moment differs between methods, by 0.03 eV (19%). Randomly moved starts found no lower site in four cases.", "binding_to_the_step_eV": {"r²SCAN+rVV10": 0.3, "PBEsol": 0.35, "RPBE": 0.26}, "agreement": "The methods agree on its sign, and their range is 30% of their mean.", "lowest_at_the_step": {"r²SCAN+rVV10": "site 4", "PBEsol": "site 4", "RPBE": "site 4"}, "check_of_the_k_mesh": "On the relaxations' mesh, which is about 1.5 times as coarse each way, PBEsol's binding changes by +42 meV (12%), and its energies relative to the terrace by up to 42 meV. The values' own mesh usually errs by much less.", "log10_of_the_ratio_of_the_best_step_site's_occupancy_to_the_best_terrace_site's": {"25 °C": {"r²SCAN+rVV10": 5.0, "PBEsol": 5.9, "RPBE": 4.4}, "200 °C": {"r²SCAN+rVV10": 3.1, "PBEsol": 3.7, "RPBE": 2.7}, "400 °C": {"r²SCAN+rVV10": 2.2, "PBEsol": 2.6, "RPBE": 1.9}}, "change_in_the_step's_energy_at_this_coverage_meV_per_ang": {"r²SCAN+rVV10": -37, "PBEsol": -43, "RPBE": -32}, "clean_step_energy_from_thicker_slabs_meV_per_ang": {"r²SCAN+rVV10": 191, "PBEsol": 195, "RPBE": 148}, "sites": [{"site": 1, "place": "on the terrace, in an hcp hollow", "nearest_atoms": "3 Rh of the terrace at 1.89 Å", "above_the_terrace's_plane_ang": 0.97, "energy_relative_to_the_lowest_on_the_terrace_eV": {"r²SCAN+rVV10": 0.0, "PBEsol": 0.0, "RPBE": 0.0}, "neighbours_from_the_guest_ang": ["Rh -1.40 -0.82 -0.96", "Rh 1.40 -0.82 -0.96", "Rh 0.00 1.62 -0.97", "Rh 0.00 -0.01 -3.18", "Rh 0.00 -3.13 -1.02"]}, {"site": 2, "place": "on the terrace, in an fcc hollow", "nearest_atoms": "3 Rh of the terrace at 1.88 Å", "above_the_terrace's_plane_ang": 1.0, "energy_above_this_place's_lowest_in_the_relaxations_eV": {"PBEsol": 0.27}}, {"site": 3, "place": "on the terrace", "nearest_atoms": "1 Rh of the terrace at 1.68 Å", "above_the_terrace's_plane_ang": 1.95, "energy_above_this_place's_lowest_in_the_relaxations_eV": {"PBEsol": 2.29}}, {"site": 4, "place": "at the step", "nearest_atoms": "1 Rh of the edge at 1.92 Å, 1 Rh of the terrace at 1.93 Å and 2 Rh of the foot at 1.99 Å", "beyond_the_edge_ang": 1.57, "above_the_edge_ang": -0.99, "energy_relative_to_the_lowest_on_the_terrace_eV": {"r²SCAN+rVV10": -0.3, "PBEsol": -0.35, "RPBE": -0.26}, "neighbours_from_the_guest_ang": ["Rh 0.00 -1.65 0.99", "Rh 0.00 1.57 -1.13", "Rh -1.39 -0.79 -1.18", "Rh 1.39 -0.79 -1.18"]}, {"site": 5, "place": "at the step, in an hcp hollow", "nearest_atoms": "1 Rh of the edge at 1.85 Å and 2 Rh of the terrace at 1.89 Å", "beyond_the_edge_ang": -1.48, "above_the_edge_ang": 0.85, "energy_above_this_place's_lowest_in_the_relaxations_eV": {"PBEsol": 0.39}}, {"site": 6, "place": "at the step, in an fcc hollow", "nearest_atoms": "2 Rh of the edge at 1.87 Å and 1 Rh of the terrace at 1.92 Å", "beyond_the_edge_ang": -0.73, "above_the_edge_ang": 0.98, "energy_above_this_place's_lowest_in_the_relaxations_eV": {"PBEsol": 0.59}}, {"site": 7, "place": "at the step, in an fcc hollow", "nearest_atoms": "1 Rh of the foot at 1.93 Å and 2 Rh of the terrace at 1.94 Å", "beyond_the_edge_ang": 2.23, "above_the_edge_ang": -0.96, "energy_above_this_place's_lowest_in_the_relaxations_eV": {"PBEsol": 0.82}}, {"site": 8, "place": "at the step", "nearest_atoms": "2 Rh of the edge at 1.89 Å and 1 Rh of the foot at 1.97 Å", "beyond_the_edge_ang": 1.26, "above_the_edge_ang": -0.25, "energy_above_this_place's_lowest_in_the_relaxations_eV": {"PBEsol": 0.86}}, {"site": 9, "place": "at the step", "nearest_atoms": "1 Rh of the edge at 1.67 Å", "beyond_the_edge_ang": 0.85, "above_the_edge_ang": 1.49, "energy_above_this_place's_lowest_in_the_relaxations_eV": {"PBEsol": 2.36}}], "clean_slab_in_PBEsol": {"work_function_eV": 5.08, "atom_of_the_terrace": {"neighbours_within_3.2_ang": 9, "filled_d_states'_centre_relative_to_the_Fermi_level_eV": -2.54}, "atom_of_the_foot": {"neighbours_within_3.2_ang": 11, "filled_d_states'_centre_relative_to_the_Fermi_level_eV": -2.91}, "atom_of_the_edge": {"neighbours_within_3.2_ang": 7, "filled_d_states'_centre_relative_to_the_Fermi_level_eV": -2.35}}, "bulk_lattices_ang": {"r²SCAN+rVV10": {"a": 3.795}, "PBEsol": {"a": 3.774}, "RPBE": {"a": 3.848}}, "doubts": ["This metal is nearly magnetic, and spin wasn't tried, so r²SCAN+rVV10's values may not be of its lowest state.", "Some of these results are doubtful; see the notes after them."], "notes_on_the_results": {"doubts": ["The single points leave forces of up to 0.45 eV/Å in RPBE, so relaxing further in that method would change the energy more than usual."]}, "run_times": ["r²SCAN+rVV10 fit of a bulk lattice, in VASP (1 atoms): 94 s on 16 vCPUs (AMD EPYC).", "PBEsol fit of a bulk lattice, in VASP (1 atoms): 28 s on 16 vCPUs (Intel Xeon).", "RPBE fit of a bulk lattice, in VASP (1 atoms): 28 s on 16 vCPUs (AMD EPYC).", "PBEsol relaxation of a slab, in VASP (27 atoms): 753 s on 16 vCPUs (AMD EPYC).", "PBEsol relaxation of a slab, in VASP, 10 runs (82 atoms): 479 to 1,898 s each on 32 vCPUs (AMD EPYC, Intel Xeon).", "PBEsol relaxation of a slab, in VASP, which ended unfinished, 4 runs (82 atoms): 1,031 to 1,855 s each on 32 vCPUs (AMD EPYC).", "PBEsol single point of a slab, in VASP, 4 runs (81 to 82 atoms): 611 to 1,159 s each on 32 vCPUs (AMD EPYC, Intel Xeon).", "r²SCAN+rVV10 single point of a slab, in VASP, 2 runs (82 atoms): 2,085 to 2,214 s each on 32 vCPUs (AMD EPYC).", "RPBE single point of a slab, in VASP, 2 runs (82 atoms): 1,148 to 1,267 s each on 32 vCPUs (AMD EPYC)."]}